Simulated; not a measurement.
{"series": "Pairs of Li on a site of Ga with a defect on a site of Ga in wurtzite GaN, at the charge 0", "what_changes": "the partner", "about": "These values are gathered from the members' own records, and the series may have further members that aren't given here. A pair of members is compared in the methods that have both. The methods disagree on it if two put it in opposite orders, each by more than any stated margin, and it's otherwise too close to tell if one is within that margin. Signs are counted likewise. A percentage is null where the mean size is within the margin. Agreement between methods doesn't show that they're right.", "quantities": [{"quantity": "the relaxation volume, in Å³", "methods_and_checks": ["Plane-wave PAW DFT, from supercells' stresses, with each method on its own lattice. Against measurements, and as a share of their mean size, HSE06 missed the volumes of 12 dopants in Si, Ge, GaAs and diamond by 20% on average, the pressure shifts of 16 levels in Si, Ge, GaAs and InP by 19%, and the traceless dipoles of 6 defects in Si and diamond by 26%, with every clear sign right. Most of those levels' shifts are largely the band's own. No other host was checked, and so no oxide or nitride."], "members": [{"member": "Fe on a site of Ga", "HSE06": 2.7, "DD-r²SCAN": 3.1, "r²SCAN": 0.7}, {"member": "Ge on a site of Ga", "HSE06": 1.0, "DD-r²SCAN": 1.0, "r²SCAN": 0.5, "HSEsol": 0.8}, {"member": "Mn on a site of Ga", "HSE06": -1.0, "DD-r²SCAN": -0.9, "r²SCAN": -1.0}, {"member": "Si on a site of Ga", "HSE06": -3.1, "DD-r²SCAN": -3.0, "r²SCAN": -3.7}, {"member": "Sn on a site of Ga", "HSE06": 7.9, "DD-r²SCAN": 7.9, "r²SCAN": 7.3}], "agreement": {"margin": 0.7, "all methods": {"on_each_member's_sign": {"agree": 3, "disagree": 0, "too_close_to_tell": 2}, "on_each_pair's_order": {"agree": 9, "disagree": 0, "too_close_to_tell": 1}}, "DD-r²SCAN against HSE06": {"on_each_member's_sign": {"agree": 5, "disagree": 0}, "on_each_pair's_order": {"agree": 10, "disagree": 0}, "mean_difference": 0.12, "mean_absolute_difference_as_percent_of_the_mean_size": 3.8, "mean_absolute_difference_in_changes_between_members_as_percent_of_their_mean_size": 3.5}, "r²SCAN against HSE06": {"on_each_member's_sign": {"agree": 3, "disagree": 0, "too_close_to_tell": 2}, "on_each_pair's_order": {"agree": 9, "disagree": 0, "too_close_to_tell": 1}, "mean_difference": -0.74, "mean_absolute_difference_as_percent_of_the_mean_size": 23.6, "mean_absolute_difference_in_changes_between_members_as_percent_of_their_mean_size": 16.0}}}]}